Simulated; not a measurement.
{"subject": "Diffusion of the Ir interstitial along the coincidence interface of IrAl(110) with O-terminated α-quartz SiO2(0001)", "series": ["Interstitials diffusing along the coincidence interface of IrAl(110) with O-terminated α-quartz SiO2(0001), in which the moving element changes", "Diffusion of the Ir interstitial along interfaces of IrAl (CsCl type), in which the liner or cap changes"], "method": "Plane-wave PAW r²SCAN, at a cutoff of 570 eV, with no spin–orbit coupling, zero-point energy, tunnelling or entropy. The periodic cell has 228 sites and one defect, 8.5 Å from its images. Its size is fixed, as are the atoms at its second interface, 12.9 Å away through the IrAl and 11.5 Å on the other side. The perfect crystal's cell has 128 sites, and meshes that are about as dense. The perfect crystal's lowest form was also relaxed in r²SCAN in a cell of 432 sites. That changes its lowest energy by -0.48 eV in r²SCAN, and the segregation energies count from there. PBEsol and RPBE take r²SCAN's change. The perfect crystal's barriers are still the smaller cell's. A learned potential proposed the defect's forms and the hops between them, some of several atoms at once, from 4.5 Å into the IrAl, where heights are negative, to 1.0 Å beyond the interface. An optimiser of ours then relaxed on r²SCAN's forces the forms that might be lowest, and the forms and saddles of the lowest routes, aiming at 0.03 eV/Å, on 3 k-points and with a Gaussian smearing of 0.25 eV. Those runs had no spin. For some lesser hop it found only a path that stays under the route's top, and no saddle. Hops in which atoms pass from site to site in a ring round the cell, or that take an antisite about half its width from the rest of the defect, were left out. Each relaxed hop was traced from end to end, in steps that move no atom by more than about 1 Å, so a short one may have no points but its ends and its top. No frequencies were calculated. Each energy is a single point on 19 k-points, with a search for lower electronic states, extrapolated from a smearing of 0.15 eV. There the program solves a few k-points and interpolates to the rest, and the search's trials take a coarser mesh. The other methods are such single points on r²SCAN's deciding structures, on 19 k-points, scaled to their own volume of IrAl: PBEsol (510 eV, lengths × 0.9984) and RPBE (510 eV, lengths × 1.0128). Lengths, charges and moments are r²SCAN's. A route is a chain of hops that carries the defect on without end, at least partly along the named direction, and its migration barrier is its highest point over that defect's lowest form. Forms with Ir on the other element's site, beside an extra atom of that, were sought too, and a barrier counts from one if it's lowest. Hops to them weren't sought systematically, though any that turned up count, and that atom wasn't followed away. The clean interface has the crystal's composition, and a strongly bound defect may mean that a real one doesn't. Each migration barrier counts from the lowest state in its own cell, so where the interface binds the mover it can have a higher one than the crystal and still carry more.", "known_errors": "In random cases without a gap, a second search, twice as hard and on another potential, changed the easiest direction's value by 0.03 eV on average (2% of the mean value), and by over 0.1 eV in 4 of 32, and the other direction's by 0.02 eV on average (1% of the mean value), and by over 0.1 eV in 3 of 32. In tests, mostly of metals' grain boundaries, a new search in a cell of about twice the area changed the easiest direction's value by 0.15 eV on average (8% of the mean value), and by over 0.1 eV in 7 of 12, and the other direction's by 0.13 eV on average (6% of the mean value), and by over 0.1 eV in 3 of 11. One ordered boundary or interface at 0 K isn't a real one, which is more disordered and has many routes. Perfect IrAl is barely stable against vacancies, and in r²SCAN slightly unstable. ", "lab_check": "This sort missed its lab check, of activation energies along wires' interfaces. Differences between liners or caps were off by 0.39 eV, or 128% of their measured size. Real liners and caps are often amorphous, and ours are crystals.", "clean_interface": {"method": "r²SCAN", "surface_cells_of_wire_and_partner": [10, 6], "angle_between_their_shortest_lattice_vectors_deg": 0.0, "wire_strain_percent": 0, "partner_principal_strains_percent": [1.4, -0.6], "wire_thickness_A": 12.9, "partner_thickness_A": 11.5, "wire_atoms_in_a_full_layer": 20, "wire_atoms_added_at_the_interface": 6, "wires_outer_layers": [{"atoms": 6, "spacing_from_the_partners_first_layer_A": 0.51}, {"atoms": 20, "spacing_from_the_partners_first_layer_A": 2.4}], "pairs_across_the_interface": {"Al-O": {"shortest_A": 1.7, "within_2.24_A": {"pairs_per_nm2": 14.2, "mean_A": 1.84}}, "Al-Si": {"shortest_A": 3.0}, "Ir-O": {"shortest_A": 3.05}, "Ir-Si": {"shortest_A": 4.02}}, "work_of_parting_one_layer_within_the_wire_J_m2": 3.75, "partner": "Every layer of it has distorted, by 0.19 to 1.0 Å.", "found_by": "learned potentials' searches over translations and the number of the wire's formula units, with the lowest forms relaxed in r²SCAN. The orientation and termination were chosen, and the interface was kept sharp.", "antisites": "The clean interface already has Ir on sites of the crystal's Al (1.3 to 1.4 Å from the plane). Sites here are named by their atoms in the clean cell. So a guest or vacancy in such an atom's place is really on the other sublattice, and its binding includes that antisite's removal, while the other element in its place restores the crystal's order."}, "doubts": ["Some of these results are doubtful; see the notes after them."], "in_the_perfect_crystal": [{"defect": "the Ir interstitial", "searched": {"PET-MAD": {"starts": 64, "forms": 1, "paths": 83}, "r²SCAN": {"forms": 1, "paths": 2}}, "forms": [{"form": "A", "atoms_between_sites": ["Ir", "Ir"], "Ir_atom_farthest_off_a_site": {"neighbours_A": {"Al": [2.23, 2.23], "Ir": [2.26]}, "next_atom_beyond_those_A": 2.52, "Voronoi_volume_A3": 12.3, "from_the_nearest_Ir_site_A": 1.13, "Bader_charge_e": -1.79}, "host_atoms_well_off_their_sites": 2, "over_the_lowest_form_eV": {"r²SCAN": 0.0}}], "main_hops": [{"hop": 1, "between_forms": ["A", "A"], "atoms_that_move_A": [["Ir", 1.4], ["Ir", 0.97], ["Ir", 0.97]], "Ir_at_the_top": {"neighbours_A": {"Al": [2.17, 2.17, 2.76, 2.76], "Ir": [2.32, 2.32, 2.73, 2.73]}, "next_atom_beyond_those_A": 3.34, "Voronoi_volume_A3": 12.5, "Bader_charge_e": -1.47}}], "lowest_route_in_any_direction": {"hops_in_a_repeat": 2, "repeat_A": 4.23, "highest_hop": 1}}], "at_the_interface": [{"defect": "the Ir interstitial", "searched": {"PET-MAD": {"starts": 396, "forms": 58, "paths": 876}, "r²SCAN": {"forms": 17, "paths": 12, "further_tops_looked_at": 12}}, "forms": [{"form": "A", "atoms_between_sites": ["Ir"], "Ir_atom_farthest_off_a_site": {"height_A": 0.5, "neighbours_A": {"O": [2.2, 2.65, 2.78], "Ir": [2.42, 2.58, 2.67]}, "next_atom_beyond_those_A": 2.93, "Voronoi_volume_A3": 16.5, "from_the_nearest_Ir_site_A": 2.44, "Bader_charge_e": 0.12, "moment_muB": 0.23}, "host_atoms_well_off_their_sites": 1, "over_the_lowest_form_eV": {"r²SCAN": 0.0}}, {"form": "B", "atoms_between_sites": ["Ir"], "Ir_atom_farthest_off_a_site": {"height_A": 0.23, "neighbours_A": {"O": [2.14, 2.32], "Al": [2.43, 2.6, 2.71], "Ir": [2.44, 2.74, 2.87]}, "next_atom_beyond_those_A": 3.25, "Voronoi_volume_A3": 16.0, "from_the_nearest_Ir_site_A": 2.25, "Bader_charge_e": -0.42, "moment_muB": 0.35}, "host_atoms_well_off_their_sites": 1, "over_the_lowest_form_eV": {"r²SCAN": 0.27}}, {"form": "C", "atoms_between_sites": ["Al", "Ir"], "Ir_atom_farthest_off_a_site": {"height_A": 0.17, "neighbours_A": {"O": [2.06, 2.84], "Al": [2.34, 2.63], "Ir": [2.46, 2.72, 2.8], "Si": [2.77]}, "next_atom_beyond_those_A": 3.22, "Voronoi_volume_A3": 16.4, "from_the_nearest_Ir_site_A": 2.24, "Bader_charge_e": -0.61, "moment_muB": 0.09}, "host_atoms_well_off_their_sites": 2, "over_the_lowest_form_eV": {"r²SCAN": 0.33}}, {"form": "D", "atoms_between_sites": ["Ir"], "Ir_atom_farthest_off_a_site": {"height_A": 0.05, "neighbours_A": {"O": [2.05], "Al": [2.37, 2.41, 2.6], "Ir": [2.59]}, "next_atom_beyond_those_A": 2.82, "Voronoi_volume_A3": 17.3, "from_the_nearest_Ir_site_A": 2.46, "Bader_charge_e": -1.2, "moment_muB": -0.0}, "host_atoms_well_off_their_sites": 1, "over_the_lowest_form_eV": {"r²SCAN": 0.35}}, {"form": "E", "atoms_between_sites": ["Ir"], "Ir_atom_farthest_off_a_site": {"height_A": 0.06, "neighbours_A": {"O": [2.09], "Al": [2.34, 2.42, 2.6], "Ir": [2.63]}, "next_atom_beyond_those_A": 2.83, "Voronoi_volume_A3": 17.4, "from_the_nearest_Ir_site_A": 2.53, "Bader_charge_e": -1.26, "moment_muB": 0.01}, "host_atoms_well_off_their_sites": 1, "over_the_lowest_form_eV": {"r²SCAN": 0.46}}, {"form": "F", "atoms_between_sites": ["Al", "Ir"], "Ir_atom_farthest_off_a_site": {"height_A": 0.14, "neighbours_A": {"O": [2.16, 2.76], "Al": [2.42, 2.59], "Ir": [2.52, 2.65, 2.74]}, "next_atom_beyond_those_A": 3.12, "Voronoi_volume_A3": 16.1, "from_the_nearest_Ir_site_A": 2.33, "Bader_charge_e": -0.5, "moment_muB": 0.0}, "host_atoms_well_off_their_sites": 1, "over_the_lowest_form_eV": {"r²SCAN": 0.56}}, {"form": "G", "atoms_between_sites": ["Ir"], "Ir_atom_farthest_off_a_site": {"height_A": 0.6, "neighbours_A": {"O": [2.36, 2.48], "Ir": [2.55, 2.59, 2.82], "Al": [2.55, 2.85, 2.87]}, "next_atom_beyond_those_A": 3.07, "Voronoi_volume_A3": 15.6, "from_the_nearest_Ir_site_A": 2.56, "Bader_charge_e": -0.3, "moment_muB": 0.18}, "host_atoms_well_off_their_sites": 1, "over_the_lowest_form_eV": {"r²SCAN": 0.77}}, {"form": "H", "atoms_between_sites": ["Ir"], "Ir_atom_farthest_off_a_site": {"height_A": 0.47, "neighbours_A": {"O": [2.36, 2.53], "Al": [2.49, 2.81, 2.89, 2.99], "Ir": [2.62, 2.65]}, "next_atom_beyond_those_A": 3.1, "Voronoi_volume_A3": 16.4, "from_the_nearest_Ir_site_A": 2.63, "Bader_charge_e": -0.57, "moment_muB": 0.26}, "host_atoms_well_off_their_sites": 1, "over_the_lowest_form_eV": {"r²SCAN": 0.94}}, {"form": "I", "atoms_between_sites": ["Al", "Ir", "Ir", "Ir", "Ir"], "Ir_atom_farthest_off_a_site": {"height_A": -1.29, "neighbours_A": {"Ir": [2.43, 2.44, 2.45, 2.84, 2.88], "Al": [2.57, 2.6, 2.97]}, "next_atom_beyond_those_A": 3.34, "Voronoi_volume_A3": 17.7, "from_the_nearest_Ir_site_A": 1.31, "Bader_charge_e": -0.84}, "host_atoms_well_off_their_sites": 4, "over_the_lowest_form_eV": {"r²SCAN": 0.95}}, {"form": "J", "atoms_between_sites": ["Al", "Ir", "O"], "Ir_atom_farthest_off_a_site": {"height_A": -1.51, "neighbours_A": {"Ir": [2.33, 2.54, 2.58, 2.89, 2.94], "Al": [2.4, 2.72, 2.93]}, "next_atom_beyond_those_A": 3.08, "Voronoi_volume_A3": 15.6, "from_the_nearest_Ir_site_A": 1.96, "Bader_charge_e": -0.85}, "host_atoms_well_off_their_sites": 2, "over_the_lowest_form_eV": {"r²SCAN": 0.99}}, {"form": "K", "atoms_between_sites": ["Al", "Ir", "Ir"], "Ir_atom_farthest_off_a_site": {"height_A": -1.58, "neighbours_A": {"Ir": [2.28, 2.54, 2.66, 2.73], "Al": [2.42, 2.52, 2.92]}, "next_atom_beyond_those_A": 3.11, "Voronoi_volume_A3": 15.5, "from_the_nearest_Ir_site_A": 1.32, "Bader_charge_e": -1.02}, "host_atoms_well_off_their_sites": 3, "over_the_lowest_form_eV": {"r²SCAN": 1.06}}, {"form": "L", "atoms_between_sites": ["Ir"], "Ir_atom_farthest_off_a_site": {"height_A": 0.42, "neighbours_A": {"O": [2.32, 2.9], "Al": [2.43, 2.75, 2.84], "Ir": [2.63, 2.68], "Si": [2.91]}, "next_atom_beyond_those_A": 3.1, "Voronoi_volume_A3": 16.6, "from_the_nearest_Ir_site_A": 2.63, "Bader_charge_e": -0.78, "moment_muB": 0.0}, "host_atoms_well_off_their_sites": 1, "over_the_lowest_form_eV": {"r²SCAN": 1.16}}, {"form": "M", "atoms_between_sites": ["Al", "Ir", "O"], "Ir_atom_farthest_off_a_site": {"height_A": -1.54, "neighbours_A": {"Al": [2.35, 2.7, 2.95], "Ir": [2.56, 2.59, 2.61, 2.63, 2.79, 2.96]}, "next_atom_beyond_those_A": 3.11, "Voronoi_volume_A3": 15.4, "from_the_nearest_Ir_site_A": 2.14, "Bader_charge_e": -0.82}, "host_atoms_well_off_their_sites": 2, "over_the_lowest_form_eV": {"r²SCAN": 1.18}}, {"form": "N", "atoms_between_sites": ["Ir"], "Ir_atom_farthest_off_a_site": {"height_A": 0.28, "neighbours_A": {"O": [2.15, 2.32], "Al": [2.4, 2.64], "Ir": [2.59, 2.65], "Si": [2.74]}, "next_atom_beyond_those_A": 2.88, "Voronoi_volume_A3": 15.5, "from_the_nearest_Ir_site_A": 2.58, "Bader_charge_e": -0.46, "moment_muB": 0.65}, "host_atoms_well_off_their_sites": 1, "over_the_lowest_form_eV": {"r²SCAN": 1.28}}, {"form": "O", "atoms_between_sites": ["Ir"], "Ir_atom_farthest_off_a_site": {"height_A": 0.29, "neighbours_A": {"O": [2.13, 2.32], "Al": [2.41, 2.74], "Ir": [2.55, 2.7], "Si": [2.74]}, "next_atom_beyond_those_A": 2.84, "Voronoi_volume_A3": 15.8, "from_the_nearest_Ir_site_A": 2.46, "Bader_charge_e": -0.43, "moment_muB": 0.46}, "host_atoms_well_off_their_sites": 1, "over_the_lowest_form_eV": {"r²SCAN": 1.36}}], "main_hops": [{"hop": 1, "between_forms": ["J", "K"], "atoms_that_move_A": [["Ir", 1.22], ["Ir", 1.17]], "Ir_at_the_top": {"height_A": -1.31, "neighbours_A": {"Ir": [2.34, 2.42, 2.63, 2.71, 3.09], "Al": [2.5, 2.55, 2.58, 2.96]}, "next_atom_beyond_those_A": 3.53, "Voronoi_volume_A3": 15.4, "Bader_charge_e": -1.25}, "top_over_its_two_ends_eV": {"r²SCAN": [0.1, 0.03]}, "top_over_the_lowest_form_eV": {"r²SCAN": 1.09}}, {"hop": 2, "between_forms": ["K", "I"], "atoms_that_move_A": [["Ir", 1.0], ["Ir", 0.82]], "Ir_at_the_top": {"height_A": -1.39, "neighbours_A": {"Ir": [2.41, 2.54, 2.57, 2.71, 2.75, 2.94], "Al": [2.48, 2.69]}, "next_atom_beyond_those_A": 3.3, "Voronoi_volume_A3": 16.3, "Bader_charge_e": -0.73}, "top_over_its_two_ends_eV": {"r²SCAN": [0.21, 0.33]}, "top_over_the_lowest_form_eV": {"r²SCAN": 1.28}}, {"hop": 3, "between_forms": ["H", "O"], "atoms_that_move_A": [["Ir", 1.23]], "Ir_at_the_top": {"height_A": 0.4, "neighbours_A": {"O": [2.28, 2.5, 2.64], "Al": [2.58, 2.74, 2.81], "Ir": [2.59, 2.64], "Si": [2.83]}, "next_atom_beyond_those_A": 3.07, "Voronoi_volume_A3": 15.9, "Bader_charge_e": -0.38, "moment_muB": 0.75}, "top_over_its_two_ends_eV": {"r²SCAN": [0.52, 0.1]}, "top_over_the_lowest_form_eV": {"r²SCAN": 1.46}}, {"hop": 4, "between_forms": ["N", "L"], "atoms_that_move_A": [["Ir", 1.43]], "Ir_at_the_top": {"height_A": 0.42, "neighbours_A": {"O": [2.3, 2.51, 2.61], "Ir": [2.54, 2.7], "Al": [2.63, 2.66, 2.82], "Si": [2.87]}, "next_atom_beyond_those_A": 3.03, "Voronoi_volume_A3": 15.5, "Bader_charge_e": -0.38, "moment_muB": 0.72}, "top_over_its_two_ends_eV": {"r²SCAN": [0.18, 0.31]}, "top_over_the_lowest_form_eV": {"r²SCAN": 1.46}}, {"hop": 5, "between_forms": ["O", "E"], "atoms_that_move_A": [["Ir", 1.65]], "Ir_at_the_top": {"height_A": 0.23, "neighbours_A": {"O": [2.1], "Al": [2.34, 2.57], "Ir": [2.54]}, "next_atom_beyond_those_A": 2.91, "Voronoi_volume_A3": 17.6, "Bader_charge_e": -0.71, "moment_muB": 0.77}, "top_over_its_two_ends_eV": {"r²SCAN": [0.14, 1.04]}, "top_over_the_lowest_form_eV": {"r²SCAN": 1.5}}, {"hop": 6, "between_forms": ["J", "I"], "atoms_that_move_A": [["Ir", 1.29], ["Ir", 1.23], ["Ir", 1.19], ["Ir", 1.14]], "Ir_at_the_top": {"height_A": -1.46, "neighbours_A": {"Ir": [2.43, 2.5, 2.6, 2.67, 2.69, 2.87], "Al": [2.66, 2.96]}, "next_atom_beyond_those_A": 3.25, "Voronoi_volume_A3": 17.8, "Bader_charge_e": -0.38}, "top_over_its_two_ends_eV": {"r²SCAN": [0.55, 0.6]}, "top_over_the_lowest_form_eV": {"r²SCAN": 1.54}}, {"hop": 7, "between_forms": ["D", "M"], "atoms_that_move_A": [["Ir", 2.54], ["Al", 2.18]], "Ir_at_the_top": {"height_A": -0.81, "neighbours_A": {"Al": [2.39, 2.43], "O": [2.39], "Ir": [2.41, 2.54]}, "next_atom_beyond_those_A": 2.9, "Voronoi_volume_A3": 17.3, "Bader_charge_e": -1.04}, "top_over_its_two_ends_eV": {"r²SCAN": [1.32, 0.48]}, "top_over_the_lowest_form_eV": {"r²SCAN": 1.67}}], "lowest_route_along_[001]": {"hops_in_a_repeat": 10, "repeat_A": {"[001]": 14.97, "[1-10]": 8.46}, "highest_hop": 7, "migration_barrier_eV": {"r²SCAN": 1.67, "PBEsol": 1.64, "RPBE": 1.33}}, "lowest_route_along_[1-10]": {"highest_hop": 6, "migration_barrier_eV": {"r²SCAN": 1.54, "PBEsol": 1.64, "RPBE": 1.04}}}], "result": {"along [001]": {"migration_barrier_eV": {"r²SCAN": 1.67, "PBEsol": 1.64, "RPBE": 1.33}}, "along [1-10]": {"migration_barrier_eV": {"r²SCAN": 1.54, "PBEsol": 1.64, "RPBE": 1.04}}, "segregation_energy_eV_negative_if_bound": {"r²SCAN": -6.78, "PBEsol": -6.46, "RPBE": -5.46}, "easiest_top_over_the_lowest_state_in_the_perfect_crystal_eV": {"r²SCAN": -5.23, "PBEsol": -4.81, "RPBE": -4.42}, "easiest_direction_less_the_perfect_crystal_eV": {"r²SCAN": 0.89, "PBEsol": 1.03, "RPBE": 0.47}, "with_the_segregation_energy_counted": {"about": "That difference plus the segregation energy is the change in the activation energy of the flux that this defect carries, while it's dilute and in equilibrium with the perfect crystal. A strongly bound one soon fills its sites, and then gains less. Another defect may carry more.", "easiest_direction_less_the_perfect_crystal_eV": {"r²SCAN": -5.89, "PBEsol": -5.43, "RPBE": -4.99}, "agreement": "The methods agree on the sign. In r²SCAN, PBEsol and RPBE that flux has a lower activation energy along the interface. They span 0.90 eV, or 15% of the largest."}, "log10_rates": {"about": "The common logarithm of (kT/h) exp(−E/kT), per second, with that migration barrier as E. The prefactor is assumed, and entropies and correlation are left out, so it may be off by a few powers of ten. It's for a defect that is already there.", "at_100_C": {"easiest direction": {"r²SCAN": -7.9, "PBEsol": -9.3, "RPBE": -1.2, "spread": 8.1}, "perfect crystal": {"r²SCAN": 4.1, "PBEsol": 4.7, "RPBE": 5.2, "spread": 1.1}}, "at_400_C": {"easiest direction": {"r²SCAN": 1.6, "PBEsol": 0.9, "RPBE": 5.4, "spread": 4.5}, "perfect crystal": {"r²SCAN": 8.3, "PBEsol": 8.6, "RPBE": 8.9, "spread": 0.6}}}}, "structures": {"of": "the Ir interstitial, at the interface, relaxed in r²SCAN", "cell_A": [[0.0, 8.4671, 0.0], [-14.9678, 0.0, 0.0], [-0.5509, -0.9643, 24.3807]], "interface_at_z_A": 12.19, "symbols": "Al Al Al Al Al Al Al Al Al Al Si Si Si Si Si Si O O O O O O O O O O O O Ir Ir Ir Ir Ir Ir Ir Ir Ir Ir Al Al Al Al Al Al Al Al Al Al Al Al Al Al Al Al Al Al Al Al Al Al Al Al Al Al Al Al Al Al Al Al Al Al Al Al Al Al Al Al Al Al Al Al Al Al Al Al Al Al O O O O O O O O O O O O Si Si Si Si Si Si O O O O O O O O O O O O Si Si Si Si Si Si O O O O O O O O O O O O Si Si Si Si Si Si O O O O O O O O O O O O Si Si Si Si Si Si O O O O O O O O O O O O Al Al Al Ir Ir Ir Ir Ir Ir Ir Ir Ir Ir Ir Ir Ir Ir Ir Ir Ir Ir Ir Ir Ir Ir Ir Ir Ir Ir Ir Ir Ir Ir Ir Ir Ir Ir Ir Ir Ir Ir Ir Ir Ir Ir Ir Ir Ir Ir Ir Ir Ir Ir Ir Ir Ir Ir", "lowest_form_A": [[4.18, -7.83, 24.22], [4.09, -3.41, 24.14], [7.1, -7.71, 24.37], [7.38, -3.42, 23.81], [10.08, -7.59, 23.8], [10.66, -2.52, 0.08], [13.04, -7.75, 24.34], [12.87, -3.31, 23.64], [0.79, -7.56, 23.6], [1.73, -2.67, 0.03], [0.24, -2.73, 21.72], [5.24, -2.66, 21.55], [10.26, -2.48, 21.78], [2.75, -6.89, 21.5], [7.68, -6.74, 21.75], [12.79, -6.76, 21.79], [1.25, -2.55, 22.99], [6.49, -2.48, 22.59], [11.62, -2.32, 22.66], [3.7, -6.8, 22.83], [9.06, -6.65, 22.62], [14.03, -6.82, 22.89], [3.99, -3.16, 22.41], [9.15, -2.93, 22.92], [13.97, -3.56, 22.31], [6.5, -6.99, 22.83], [11.67, -7.21, 22.92], [1.38, -7.52, 21.98], [3.05, -0.23, 0.2], [3.31, -4.6, 0.14], [6.31, -0.38, 0.15], [6.32, -4.42, 0.19], [9.28, -0.2, 0.21], [9.23, -4.55, 0.22], [12.12, -0.31, 0.22], [12.22, -4.42, 0.24], [0.27, -0.23, 0.21], [0.08, -4.5, 0.21], [4.73, -4.68, 2.14], [4.7, -0.45, 2.08], [7.71, -4.66, 2.17], [7.71, -0.46, 2.17], [10.7, -4.69, 2.19], [10.69, -0.42, 2.22], [13.67, -4.65, 2.23], [13.7, -0.45, 2.15], [1.73, -4.7, 2.09], [1.69, -0.43, 2.22], [4.71, -2.55, 4.24], [4.69, -6.79, 4.23], [7.68, -2.54, 4.25], [7.7, -6.79, 4.25], [10.69, -2.54, 4.26], [10.7, -6.78, 4.27], [13.7, -2.54, 4.28], [13.68, -6.78, 4.25], [1.7, -2.55, 4.24], [1.72, -6.78, 4.25], [4.69, -0.44, 6.4], [4.7, -4.67, 6.4], [7.69, -0.44, 6.41], [7.72, -4.67, 6.41], [10.71, -0.43, 6.43], [10.68, -4.67, 6.41], [13.68, -0.42, 6.46], [13.7, -4.67, 6.42], [1.71, -0.43, 6.43], [1.7, -4.67, 6.42], [4.68, -6.79, 8.52], [4.73, -2.54, 8.45], [7.7, -6.77, 8.46], [7.72, -2.56, 8.52], [10.71, -6.79, 8.52], [10.7, -2.53, 8.51], [13.65, -6.79, 8.55], [13.67, -2.53, 8.54], [1.74, -6.76, 8.48], [1.67, -2.58, 8.52], [4.77, -4.62, 10.62], [4.65, -0.56, 11.11], [10.41, -6.64, 12.61], [7.66, -8.85, 10.61], [7.74, -4.83, 11.16], [10.47, -0.53, 11.32], [13.82, -6.18, 12.84], [13.88, -8.81, 11.31], [1.64, -4.63, 11.21], [2.13, -2.33, 12.6], [1.77, -4.07, 13.04], [7.44, -4.3, 13.02], [12.77, -4.82, 13.86], [4.67, -8.53, 13.0], [10.13, -8.45, 13.1], [13.92, -8.16, 13.14], [2.88, -1.79, 14.05], [8.1, -1.58, 13.86], [12.91, -1.98, 13.96], [5.44, -5.84, 13.93], [10.47, -6.01, 14.2], [0.3, -6.02, 13.97], [3.87, -0.58, 14.36], [9.15, -8.95, 14.34], [13.59, -0.63, 14.48], [6.53, -4.75, 14.33], [11.49, -5.0, 14.88], [1.23, -4.77, 14.44], [0.38, -3.63, 15.18], [5.8, -3.4, 14.87], [10.76, -3.59, 15.18], [3.0, -7.75, 14.86], [8.31, -7.69, 14.91], [12.72, -8.07, 15.38], [4.97, -0.98, 15.48], [10.07, -1.07, 15.53], [-0.09, -1.06, 15.4], [7.55, -5.26, 15.48], [12.16, -5.58, 16.23], [2.4, -5.31, 15.43], [0.37, -2.4, 16.22], [5.5, -2.39, 16.1], [10.48, -2.44, 16.27], [2.9, -6.69, 16.12], [8.05, -6.66, 16.11], [12.74, -7.03, 16.62], [1.83, -2.17, 16.85], [6.84, -2.14, 16.94], [11.83, -2.16, 17.1], [4.34, -6.53, 16.81], [9.41, -6.43, 16.97], [14.24, -6.8, 17.13], [4.34, -2.99, 17.06], [9.34, -2.89, 17.31], [14.32, -2.82, 17.4], [6.9, -7.22, 17.08], [11.74, -7.56, 17.77], [1.84, -7.22, 17.23], [2.97, -2.72, 17.87], [7.9, -2.74, 18.01], [12.92, -2.65, 18.17], [5.49, -7.04, 17.84], [10.29, -6.98, 18.2], [0.51, -7.04, 18.13], [2.53, -4.13, 18.53], [7.44, -4.19, 18.53], [12.44, -4.02, 18.88], [5.1, -8.47, 18.48], [9.53, -8.23, 18.86], [0.18, -8.37, 18.99], [3.15, -1.63, 19.03], [7.96, -1.77, 19.31], [13.06, -1.52, 19.3], [5.62, -5.97, 19.04], [10.49, -5.79, 19.27], [0.64, -5.79, 19.13], [4.16, -9.01, 19.68], [8.74, -9.01, 20.0], [14.06, -8.96, 20.03], [6.51, -4.81, 19.71], [11.44, -4.69, 19.96], [1.66, -4.7, 19.76], [0.85, -3.49, 20.44], [5.57, -3.69, 20.34], [10.47, -3.59, 20.64], [3.36, -7.77, 20.3], [7.72, -8.01, 20.74], [13.1, -7.81, 20.64], [5.02, -1.22, 20.85], [9.81, -1.09, 21.1], [-0.17, -1.25, 21.24], [7.46, -5.4, 20.88], [12.34, -5.39, 21.12], [2.59, -5.4, 20.88], [4.96, -6.79, 12.58], [7.7, -2.57, 12.54], [12.8, -3.3, 12.81], [3.23, -6.79, 2.18], [3.21, -2.57, 2.16], [6.19, -6.8, 2.15], [6.19, -2.55, 2.18], [9.19, -6.78, 2.21], [9.19, -2.55, 2.19], [12.19, -6.79, 2.19], [12.2, -2.53, 2.24], [0.2, -6.75, 2.2], [0.23, -2.56, 2.19], [3.21, -4.66, 4.28], [3.21, -0.45, 4.28], [6.2, -4.69, 4.28], [6.19, -0.43, 4.28], [9.19, -4.66, 4.3], [9.19, -0.44, 4.3], [12.19, -4.66, 4.31], [12.2, -0.43, 4.32], [0.22, -4.67, 4.31], [0.21, -0.42, 4.31], [3.2, -2.55, 6.37], [3.21, -6.79, 6.36], [6.21, -2.56, 6.35], [6.19, -6.79, 6.35], [9.2, -2.54, 6.37], [9.2, -6.8, 6.36], [12.19, -2.55, 6.38], [12.19, -6.78, 6.36], [0.22, -2.54, 6.39], [0.21, -6.79, 6.38], [3.2, -0.42, 8.51], [3.23, -4.68, 8.45], [6.19, -0.43, 8.43], [6.22, -4.66, 8.44], [9.18, -0.43, 8.47], [9.23, -4.66, 8.47], [12.18, -0.41, 8.49], [12.17, -4.66, 8.44], [0.24, -0.41, 8.52], [0.18, -4.68, 8.48], [3.14, -6.64, 10.65], [3.23, -2.63, 10.46], [6.17, -6.79, 10.5], [6.23, -2.52, 10.52], [9.2, -6.79, 10.48], [9.2, -2.58, 10.56], [12.13, -6.96, 10.66], [12.17, -2.32, 10.58], [0.3, -6.69, 10.52], [0.17, -2.54, 10.58], [13.54, -4.63, 10.88], [1.55, -7.3, 12.7], [10.87, -4.62, 10.94], [1.76, -0.45, 10.91]], "top_of_the_easiest_route_A": [[4.18, -7.83, 24.22], [4.09, -3.41, 24.14], [7.1, -7.71, 24.37], [7.38, -3.42, 23.81], [10.08, -7.59, 23.8], [10.66, -2.52, 0.08], [13.04, -7.75, 24.34], [12.87, -3.31, 23.64], [0.79, -7.56, 23.6], [1.73, -2.67, 0.03], [0.24, -2.73, 21.72], [5.24, -2.66, 21.55], [10.26, -2.48, 21.78], [2.75, -6.89, 21.5], [7.68, -6.74, 21.75], [12.79, -6.76, 21.79], [1.25, -2.55, 22.99], [6.49, -2.48, 22.59], [11.62, -2.32, 22.66], [3.7, -6.8, 22.83], [9.06, -6.65, 22.62], [14.03, -6.82, 22.89], [3.99, -3.16, 22.41], [9.15, -2.93, 22.92], [13.97, -3.56, 22.31], [6.5, -6.99, 22.83], [11.67, -7.21, 22.92], [1.38, -7.52, 21.98], [3.05, -0.23, 0.2], [3.31, -4.6, 0.14], [6.31, -0.38, 0.15], [6.32, -4.42, 0.19], [9.28, -0.2, 0.21], [9.23, -4.55, 0.22], [12.12, -0.31, 0.22], [12.22, -4.42, 0.24], [0.27, -0.23, 0.21], [0.08, -4.5, 0.21], [4.75, -4.68, 2.13], [4.72, -0.45, 2.07], [7.72, -4.67, 2.17], [7.72, -0.46, 2.16], [10.71, -4.69, 2.19], [10.7, -0.42, 2.22], [13.68, -4.66, 2.22], [13.71, -0.45, 2.14], [1.74, -4.7, 2.08], [1.7, -0.43, 2.2], [4.74, -2.55, 4.22], [4.72, -6.78, 4.22], [7.71, -2.55, 4.25], [7.73, -6.78, 4.26], [10.71, -2.55, 4.26], [10.72, -6.78, 4.27], [13.72, -2.55, 4.27], [13.7, -6.78, 4.25], [1.73, -2.56, 4.22], [1.75, -6.78, 4.23], [4.74, -0.43, 6.36], [4.74, -4.67, 6.38], [7.73, -0.43, 6.41], [7.76, -4.67, 6.42], [10.71, -0.43, 6.39], [10.71, -4.68, 6.42], [13.74, -0.44, 6.42], [13.73, -4.68, 6.41], [1.74, -0.44, 6.4], [1.75, -4.67, 6.4], [4.71, -6.79, 8.5], [4.77, -2.54, 8.42], [7.73, -6.76, 8.49], [7.72, -2.54, 8.52], [10.77, -6.82, 8.72], [10.75, -2.52, 8.59], [13.77, -6.75, 8.47], [13.77, -2.6, 8.5], [1.8, -6.78, 8.46], [1.76, -2.56, 8.47], [4.78, -4.6, 10.62], [4.64, -0.55, 11.21], [9.86, -6.76, 12.95], [7.64, -8.78, 10.62], [7.59, -4.78, 11.23], [10.4, -0.48, 11.42], [14.08, -6.38, 12.73], [14.74, -9.06, 11.86], [1.74, -4.72, 11.27], [2.2, -2.37, 12.59], [1.88, -4.14, 13.06], [7.34, -4.26, 13.06], [12.36, -4.5, 13.86], [4.65, -8.48, 13.07], [9.98, -8.56, 13.26], [14.31, -8.21, 13.38], [2.87, -1.74, 14.04], [7.96, -1.66, 14.03], [12.9, -1.82, 14.01], [5.36, -5.81, 13.95], [10.12, -5.86, 14.35], [0.06, -5.78, 14.04], [3.84, -0.54, 14.43], [8.98, -9.02, 14.51], [13.61, -0.54, 14.65], [6.44, -4.72, 14.38], [11.21, -4.84, 14.92], [1.16, -4.71, 14.45], [0.45, -3.41, 15.09], [5.7, -3.39, 14.92], [10.42, -3.49, 15.31], [3.01, -7.74, 14.99], [8.18, -7.66, 14.9], [12.66, -7.88, 15.33], [4.96, -0.97, 15.52], [9.88, -0.98, 15.78], [-0.24, -0.99, 15.74], [7.45, -5.23, 15.53], [11.99, -5.45, 16.2], [2.27, -5.3, 15.48], [0.35, -2.38, 16.33], [5.47, -2.37, 16.15], [10.38, -2.36, 16.45], [2.81, -6.66, 16.18], [7.94, -6.64, 16.14], [12.64, -6.87, 16.6], [1.8, -2.15, 16.96], [6.86, -2.15, 16.96], [11.85, -2.15, 17.08], [4.22, -6.44, 16.92], [9.28, -6.44, 17.03], [14.12, -6.63, 17.17], [4.34, -2.95, 17.15], [9.36, -2.81, 17.61], [14.31, -2.99, 17.46], [6.77, -7.23, 17.07], [11.67, -7.49, 17.73], [1.73, -7.2, 17.25], [2.95, -2.74, 17.94], [7.83, -2.73, 18.11], [12.89, -2.72, 18.17], [5.39, -7.04, 17.88], [10.21, -7.01, 18.22], [0.39, -7.0, 18.13], [2.5, -4.17, 18.53], [7.38, -4.21, 18.55], [12.33, -4.08, 18.85], [5.01, -8.5, 18.46], [9.5, -8.31, 18.83], [0.04, -8.37, 18.93], [3.12, -1.69, 19.15], [7.81, -1.77, 19.42], [13.03, -1.61, 19.33], [5.6, -6.03, 19.12], [10.4, -5.86, 19.34], [0.58, -5.81, 19.21], [4.13, -9.04, 19.71], [8.7, -9.03, 20.02], [14.0, -9.0, 20.02], [6.48, -4.84, 19.74], [11.38, -4.74, 19.97], [1.64, -4.73, 19.78], [0.85, -3.5, 20.45], [5.53, -3.7, 20.35], [10.44, -3.62, 20.67], [3.35, -7.78, 20.31], [7.73, -7.98, 20.73], [13.04, -7.86, 20.66], [5.04, -1.21, 20.87], [9.79, -1.1, 21.09], [-0.17, -1.25, 21.22], [7.45, -5.38, 20.92], [12.33, -5.4, 21.1], [2.59, -5.4, 20.89], [4.9, -6.75, 12.6], [7.57, -2.52, 12.6], [12.79, -3.16, 12.89], [3.25, -6.8, 2.17], [3.22, -2.56, 2.14], [6.21, -6.8, 2.15], [6.21, -2.55, 2.17], [9.21, -6.78, 2.21], [9.2, -2.55, 2.2], [12.2, -6.79, 2.18], [12.21, -2.53, 2.23], [0.21, -6.76, 2.19], [0.24, -2.56, 2.18], [3.24, -4.66, 4.25], [3.24, -0.45, 4.26], [6.23, -4.68, 4.27], [6.22, -0.43, 4.26], [9.22, -4.67, 4.31], [9.21, -0.44, 4.3], [12.21, -4.67, 4.3], [12.22, -0.44, 4.3], [0.25, -4.68, 4.29], [0.23, -0.43, 4.29], [3.24, -2.56, 6.32], [3.25, -6.79, 6.32], [6.24, -2.56, 6.33], [6.23, -6.78, 6.35], [9.22, -2.55, 6.39], [9.23, -6.79, 6.39], [12.21, -2.58, 6.36], [12.22, -6.8, 6.37], [0.26, -2.56, 6.36], [0.26, -6.8, 6.36], [3.27, -0.44, 8.41], [3.28, -4.67, 8.41], [6.22, -0.41, 8.41], [6.25, -4.65, 8.44], [9.23, -0.41, 8.47], [9.27, -4.66, 8.51], [12.21, -0.51, 8.38], [12.21, -4.74, 8.43], [0.3, -0.45, 8.51], [0.26, -4.68, 8.49], [3.27, -6.66, 10.58], [3.3, -2.63, 10.42], [6.15, -6.77, 10.51], [6.19, -2.47, 10.53], [9.08, -6.7, 10.62], [9.06, -2.47, 10.62], [12.6, -2.04, 10.62], [0.41, -6.74, 10.51], [0.4, -2.63, 10.57], [13.6, -4.56, 10.9], [1.97, -8.85, 10.87], [10.98, -4.07, 10.73], [13.06, -7.95, 10.51], [11.65, -6.34, 11.32]]}, "notes_on_the_results": {"doubts": ["For the Ir interstitial, at the interface: the host can rebuild around it into a structure that is 0.47 eV lower in r²SCAN, at the relaxations' settings. That was set aside, so its forms here are only metastable, and a route through rebuilt ones might have a lower top."]}, "run_times": ["search for forms and paths on the learned potential PET-MAD (229 atoms): 16,838 s on 16 vCPUs (Intel Xeon).", "r²SCAN relaxations of forms, paths and saddles in the DFT code, 38 runs (229 atoms): 254 to 7,919 s each on 16 vCPUs (AMD EPYC, AMD EPYC 9755, Intel Xeon, Intel Xeon 6975P-C).", "search for forms and paths on the learned potential PET-MAD, 11 runs (129 to 229 atoms): 4 to 7,340 s each on 8 vCPUs (AMD EPYC, Intel Xeon).", "r²SCAN single point, with a search for lower electronic states, in the DFT code, 26 runs (129 to 433 atoms): 47 to 245 s each on one H100.", "PBEsol stresses of the perfect crystal, for its lattice, in the DFT code (2 atoms): 8 s on 16 vCPUs (AMD EPYC).", "PBEsol single point, with a search for lower electronic states, in the DFT code, 4 runs (228 to 229 atoms): 28 to 43 s each on one H100.", "RPBE stresses of the perfect crystal, for its lattice, in the DFT code (2 atoms): 8 s on 16 vCPUs (AMD EPYC).", "RPBE single point, with a search for lower electronic states, in the DFT code, 4 runs (228 to 229 atoms): 31 to 35 s each on one H100.", "r²SCAN relaxations of forms, paths and saddles in the DFT code, 3 runs (129 atoms): 446 to 533 s each on 8 vCPUs (AMD EPYC).", "r²SCAN single point, with a search for lower electronic states, in the DFT code, 2 runs (129 atoms): 42 to 43 s each on one H200.", "PBEsol single point, with a search for lower electronic states, in the DFT code, 3 runs (128 to 129 atoms): 112 to 115 s each on 16 vCPUs (AMD EPYC).", "RPBE single point, with a search for lower electronic states, in the DFT code, 3 runs (128 to 129 atoms): 113 to 144 s each on 16 vCPUs (AMD EPYC).", "r²SCAN single point, with a search for lower electronic states, in the DFT code (128 atoms): 322 s on 16 vCPUs (AMD EPYC).", "r²SCAN relaxation (129 atoms): 215 s on 8 vCPUs (Intel Xeon).", "r²SCAN relaxation (433 atoms): 25 s on one H100."]}